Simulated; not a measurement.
{"material": "P-3m1 CaZn₂As₂(10-11) on Pmn2₁ Ag₃PS₄(010)", "family": "junctions of semiconductors and insulators", "design": {"substrate": "Ag3PS4", "film": "CaZn2As2", "fit": 1}, "method": "One abrupt interface between two stoichiometric slabs in vacuum, at 0 K, with the film strained to the substrate. Indices are on the axes of each space group's standard setting. Each crystal was relaxed beforehand in r²SCAN+rVV10 in VASP. The learned potential PET-MAD ranked its faces and endings, and with D3 chose the arrangement, and but for magnetic metals and some other magnets set the film's thinning and inner displacements and each slab's far face, which DFT holds as they are. r²SCAN+rVV10 in our DFT code (PAW, 480 eV, dipole correction) relaxed up to 6 Å on each side of the interface, and the same atoms of each slab alone, for up to three pairs of endings. The values are those of the pair with the highest work of separation less the cost of its two cuts, which is the potential's less what the bare slabs gain in DFT. Band edges are those of the unstrained bulk crystals in HSE06, plus any spin–orbit shift from r²SCAN in VASP, lined up by the atoms' potentials in each slab's middle, and followed to the interface along any field there.", "check_against_measurements": {"summary": "The valence offsets were compared with published measurements on 103 pairs, whatever face was measured, and the conduction offsets on 40, many of them derived from measured gaps. They were 0.91 and 0.93 eV off (root mean square). Half of the valence offsets were within 0.38 eV, but 19 missed by over 1 eV, and the worst by 3.9 eV. Sorted afterwards, those with a face that is said to be made neutral by a partly filled plane, or with a warning of a field, did no better than predicting no change, and those with a gap of over 6 eV were about 1.2 eV off. The work and the dipole are unchecked. About a fifth of the library was added after this comparison: most of its magnets, ordered alloys and semimetals, every crystal of over 24 atoms, and those with Pr, Nd or a noble gas.", "properties": {"valence offset": {"bar": "missed, with a mean error in a change of 0.92 eV, against a bar of 0.35 and 1.76 for predicting no change", "least_change_taken_as_resolved": "0.95 eV"}, "conduction offset": {"bar": "missed, with a mean error in a change of 0.70 eV, against a bar of 0.35 and 1.42 for predicting no change", "least_change_taken_as_resolved": "0.95 eV"}}}, "warnings": ["Nothing tests how far the two crystals would react in time, or whether this interface could be grown. Other faces, endings or oxygen contents can give very different values."], "caution": "Some of these results are doubtful; see the notes after them.", "substrate": {"formula": "Ag3PS4", "space_group": "Pmn2_1", "lattice_lengths_A": [7.557, 6.855, 6.489], "face": "(010)", "cells_in_the_ending": 1, "outer_planes_before_relaxing": "S₂, Ag₂ at 0.3 Å, PS at 1.0 Å, Ag at 1.4 Å", "on_the_relaxed_bare_face": "each element's outermost atom lies at a depth of 0.0 Å for S, 1.0 Å for Ag and 1.0 Å for P", "hse06_gap_eV": 2.3, "r2scan_rvv10_gap_without_spin_orbit_coupling_eV": 1.55, "spin_orbit_coupling_included": true, "bare_ionisation_energy_eV": 6.17, "bare_electron_affinity_eV": 3.88}, "film": {"formula": "CaZn2As2", "space_group": "P-3m1", "lattice_lengths_A": [4.134, 4.134, 6.963], "face": "(10-11)", "cells_in_the_ending": 1, "outer_planes_before_relaxing": "Zn, CaAs at 0.8 Å, As at 1.2 Å, Zn at 1.9 Å", "on_the_relaxed_bare_face": "each element's outermost atom lies at a depth of 0.0 Å for Zn, 0.1 Å for As and 0.5 Å for Ca", "note": "The lattice lengths are the unstrained crystal's, and the bare levels the strained film's.", "hse06_gap_eV": 1.21, "r2scan_rvv10_gap_without_spin_orbit_coupling_eV": 0.89, "spin_orbit_coupling_included": true, "bare_ionisation_energy_eV": 3.91, "bare_electron_affinity_eV": 2.7}, "fit": "3 cells of CaZn₂As₂(10-11) on 2 of Ag₃PS₄(010), with [01-1-1] along [101], in 98.1 Å² and 233 atoms; the film is strained by +4.7% and −3.5% in the plane and +0.3% along its normal", "values": {"valence_offset_eV": 1.27, "conduction_offset_eV": 0.18, "work_of_separation_J_per_m2": 0.61, "shortest_distance_across_A": 2.48, "interface_dipole_eV": -0.99, "alignment": "staggered (type II), with the lower conduction edge in Ag₃PS₄ and the higher valence edge in CaZn₂As₂"}, "standard_errors": {}, "definitions": {"valence_offset_eV": "The film's valence edge less the substrate's.", "conduction_offset_eV": "The film's conduction edge less the substrate's.", "work_of_separation_J_per_m2": "The energy to part the interface into two relaxed slabs, with the film still strained.", "shortest_distance_across_A": "The shortest distance between an atom of the substrate and one of the film.", "interface_dipole_eV": "How far joining raises the film's levels against the substrate's, from where a common vacuum level puts them."}, "search": ["the learned potential PET-MAD, with D3's dispersion, relaxed 32 placings, and has a work of separation of 0.62 J/m² for this one", "Ag₃PS₄ ends, before relaxing and in one cell of its face, in S₂, Ag₂ at 0.3 Å, PS at 1.0 Å, Ag at 1.4 Å", "CaZn₂As₂ ends, before relaxing and in one cell of its face, in Zn, CaAs at 0.8 Å, As at 1.2 Å, Zn at 1.9 Å"], "other_endings": [], "bonding": "shortest distance across 2.48 Å (Zn–S, the film's atom first); contacts within 1.17 times their covalent radii and 0.7 Å of both atoms' shortest: Zn–S 2.0 per nm² at 2.48–2.54 Å, As–Ag 3.1 per nm² at 2.60–2.61 Å, Zn–Ag 2.0 per nm² at 2.71–2.81 Å, Ca–S 2.0 per nm² at 2.87–2.91 Å", "structure": {"cell_A": [[6.489, 7.557, 0.0], [-6.489, 7.557, 0.0], [0.0, 0.0, 61.44]], "symbols": "S S Ag Ag P S Ag S S Ag S P Ag Ag S S S S Ag Ag P S Ag S S Ag S P Ag Ag S S S S Ag Ag P S Ag S S Ag S P Ag Ag S S S S Ag Ag P S Ag S S Ag S P Ag Ag S S S S Ag Ag P S Ag S S Ag S P Ag Ag S S S S Ag Ag P S Ag S S Ag S P Ag Ag S S S S Ag Ag P S Ag S S Ag S P Ag Ag S S S S Ag Ag P S Ag S S Ag S P Ag Ag S S Zn As Ca As Zn Zn As Ca As Zn Zn As Ca As Zn Zn As Ca As Zn Zn As Ca As Zn Zn As Ca As Zn Zn As Ca As Zn Zn As Ca As Zn Zn As Ca As Zn Zn As Ca As Zn Zn As Ca As Zn Zn As Ca As Zn Zn As Ca As Zn Zn As Ca As Zn Zn As Ca As Zn Zn As Ca As Zn Zn As Ca As Zn Zn As Ca As Zn Zn As Ca As Zn Zn As Ca As Zn Zn As Ca As Zn", "substrate_atoms": 128, "positions_from_the_learned_potential_A": [[-0.43, 9.67, 6.82], [-0.43, 13.01, 6.83], [-2.63, 9.3, 7.8], [3.85, 5.8, 7.81], [0.17, 3.78, 7.86], [2.23, 3.77, 7.86], [-0.17, 7.56, 8.28], [-4.0, 7.56, 8.87], [-0.71, 11.34, 9.76], [3.12, 3.78, 10.26], [-1.02, 7.55, 10.7], [-3.07, 7.56, 10.72], [0.33, 2.18, 11.37], [0.33, 5.37, 11.37], [-3.71, 9.23, 11.73], [2.78, 5.88, 11.73], [-0.47, 9.66, 13.86], [-0.47, 13.01, 13.86], [-2.91, 9.24, 14.17], [3.58, 5.87, 14.17], [0.17, 3.78, 14.88], [2.21, 3.78, 14.9], [-0.02, 7.56, 15.22], [-3.94, 7.56, 15.7], [-0.7, 11.34, 16.74], [3.22, 3.78, 17.22], [-1.04, 7.56, 17.54], [-3.08, 7.56, 17.56], [0.34, 2.09, 18.26], [0.34, 5.47, 18.26], [-3.71, 9.23, 18.58], [2.78, 5.88, 18.58], [-0.47, 9.66, 20.71], [-0.47, 13.01, 20.71], [-2.91, 9.24, 21.03], [3.58, 5.87, 21.03], [0.17, 3.78, 21.73], [2.21, 3.78, 21.75], [-0.02, 7.56, 22.07], [-3.94, 7.56, 22.55], [-0.7, 11.34, 23.6], [3.22, 3.78, 24.08], [-1.04, 7.56, 24.39], [-3.08, 7.56, 24.41], [0.34, 2.09, 25.12], [0.34, 5.47, 25.12], [-3.71, 9.23, 25.44], [2.78, 5.88, 25.44], [-0.47, 9.66, 27.56], [-0.47, 13.01, 27.56], [-2.88, 9.18, 27.87], [3.59, 5.87, 27.89], [0.17, 3.78, 28.61], [2.22, 3.74, 28.57], [-0.21, 7.55, 29.06], [-3.96, 7.58, 29.41], [-0.63, 11.37, 30.48], [3.32, 4.15, 30.8], [-1.16, 7.15, 31.49], [-3.19, 7.53, 31.3], [0.38, 0.87, 32.91], [0.8, 3.78, 32.41], [-3.72, 9.35, 32.17], [2.59, 6.07, 32.33], [-0.43, 2.12, 6.82], [-0.43, 5.45, 6.83], [3.85, 9.3, 7.8], [-2.64, 5.8, 7.81], [0.17, 11.34, 7.86], [2.23, 11.33, 7.86], [6.32, 7.56, 8.28], [2.49, 7.56, 8.87], [-0.71, 3.78, 9.76], [3.12, 11.33, 10.26], [5.47, 7.55, 10.7], [3.42, 7.56, 10.72], [0.33, 9.74, 11.37], [0.33, 12.93, 11.37], [2.78, 9.23, 11.73], [-3.71, 5.88, 11.73], [-0.47, 2.1, 13.86], [-0.47, 5.45, 13.86], [3.58, 9.24, 14.17], [-2.91, 5.87, 14.17], [0.17, 11.34, 14.88], [2.21, 11.34, 14.9], [6.47, 7.56, 15.22], [2.55, 7.56, 15.7], [-0.7, 3.78, 16.74], [3.22, 11.34, 17.22], [5.45, 7.56, 17.54], [3.41, 7.56, 17.56], [0.34, 9.65, 18.26], [0.34, 13.02, 18.26], [2.78, 9.23, 18.58], [-3.71, 5.88, 18.58], [-0.47, 2.1, 20.71], [-0.47, 5.45, 20.71], [3.58, 9.24, 21.03], [-2.91, 5.87, 21.03], [0.17, 11.34, 21.73], [2.21, 11.34, 21.75], [6.47, 7.56, 22.07], [2.55, 7.56, 22.55], [-0.7, 3.78, 23.6], [3.22, 11.34, 24.08], [5.45, 7.56, 24.39], [3.41, 7.56, 24.41], [0.34, 9.65, 25.12], [0.34, 13.02, 25.12], [2.78, 9.23, 25.44], [-3.71, 5.88, 25.44], [-0.47, 2.1, 27.56], [-0.47, 5.45, 27.56], [3.59, 9.14, 27.87], [-2.9, 5.9, 27.91], [0.18, 11.34, 28.58], [2.21, 11.31, 28.49], [6.45, 7.56, 28.85], [2.41, 7.52, 29.34], [-0.66, 3.68, 30.49], [-3.15, 4.1, 30.73], [5.3, 7.58, 31.1], [3.24, 7.67, 31.2], [0.12, 9.25, 31.54], [-0.34, 13.11, 32.47], [2.59, 9.48, 31.97], [-4.13, 5.95, 32.22], [1.77, 11.03, 54.62], [3.93, 9.84, 54.49], [1.76, 7.78, 54.15], [-4.72, 5.77, 53.98], [-2.56, 4.63, 53.12], [3.93, 9.5, 51.97], [1.77, 8.31, 51.25], [3.93, 6.23, 51.0], [-2.56, 4.15, 50.69], [1.77, 10.55, 50.03], [1.76, 7.91, 48.76], [3.93, 6.74, 48.06], [-2.56, 4.66, 47.8], [1.77, 10.15, 47.55], [3.93, 8.98, 46.84], [3.93, 6.33, 45.57], [-2.56, 5.16, 44.87], [1.77, 10.64, 44.61], [3.93, 8.57, 44.36], [1.77, 7.4, 43.65], [-2.56, 4.75, 42.38], [1.77, 11.13, 41.67], [3.93, 9.06, 41.42], [1.77, 6.99, 41.16], [-4.72, 5.82, 40.46], [1.76, 10.73, 39.19], [3.94, 9.55, 38.55], [1.78, 7.48, 38.26], [1.74, 12.94, 37.95], [-2.54, 4.26, 37.28], [3.83, 9.2, 36.1], [1.71, 7.94, 35.38], [-4.65, 5.93, 35.01], [-2.57, 3.9, 34.82], [1.83, 10.08, 34.25], [-0.4, 3.48, 54.62], [1.77, 2.29, 54.49], [6.09, 7.78, 54.15], [-0.4, 5.77, 53.98], [1.77, 4.63, 53.12], [-4.72, 9.5, 51.97], [-0.4, 0.76, 51.25], [-4.72, 6.23, 51.0], [1.77, 4.15, 50.69], [-0.39, 3.0, 50.03], [6.09, 7.91, 48.76], [-4.72, 6.74, 48.06], [1.77, 4.66, 47.8], [-0.39, 2.59, 47.55], [-4.72, 8.98, 46.84], [-4.72, 6.33, 45.57], [1.77, 5.16, 44.87], [-0.4, 3.08, 44.61], [-4.72, 8.57, 44.36], [6.09, 7.4, 43.65], [1.76, 4.75, 42.38], [-0.4, 3.58, 41.67], [-4.72, 9.06, 41.42], [-0.39, 14.55, 41.16], [-0.39, 5.82, 40.46], [-0.4, 3.17, 39.19], [-4.72, 9.58, 38.52], [6.09, 7.47, 38.24], [-0.41, 5.44, 37.97], [1.72, 4.31, 37.34], [-4.65, 9.14, 36.09], [6.11, 7.99, 35.35], [-0.45, 6.15, 34.31], [1.8, 3.87, 34.82], [-0.45, 2.79, 34.69], [-2.56, 11.03, 54.62], [-0.4, 9.84, 54.49], [-2.56, 7.78, 54.15], [3.93, 5.77, 53.98], [-0.4, 12.19, 53.12], [-0.4, 9.5, 51.97], [-2.56, 8.31, 51.25], [-0.4, 6.23, 51.0], [-0.4, 11.71, 50.69], [-2.56, 10.55, 50.03], [-2.56, 7.91, 48.76], [-0.4, 6.74, 48.06], [-0.4, 12.22, 47.8], [-2.56, 10.15, 47.55], [-0.39, 8.98, 46.84], [-0.4, 6.33, 45.57], [-0.4, 12.71, 44.87], [-2.56, 10.64, 44.61], [-0.39, 8.57, 44.36], [-2.56, 7.4, 43.65], [-0.4, 12.31, 42.38], [-2.56, 11.13, 41.67], [-0.4, 9.06, 41.42], [-2.56, 6.99, 41.16], [3.93, 5.82, 40.46], [-2.56, 10.73, 39.19], [-0.4, 9.64, 38.52], [-2.57, 7.46, 38.27], [3.94, 5.38, 37.91], [-0.4, 11.76, 37.05], [-0.4, 8.82, 36.25], [-2.52, 7.93, 35.39], [3.89, 5.98, 34.89], [-0.38, 11.38, 34.46], [-2.51, 10.04, 34.21]], "relaxed_positions_A": [[-0.43, 9.67, 6.82], [-0.43, 13.01, 6.83], [-2.63, 9.3, 7.8], [3.85, 5.8, 7.81], [0.17, 3.78, 7.86], [2.23, 3.77, 7.86], [-0.17, 7.56, 8.28], [-4.0, 7.56, 8.87], [-0.71, 11.34, 9.76], [3.12, 3.78, 10.26], [-1.02, 7.55, 10.7], [-3.07, 7.56, 10.72], [0.33, 2.18, 11.37], [0.33, 5.37, 11.37], [-3.71, 9.23, 11.73], [2.78, 5.88, 11.73], [-0.47, 9.66, 13.86], [-0.47, 13.01, 13.86], [-2.91, 9.24, 14.17], [3.58, 5.87, 14.17], [0.17, 3.78, 14.88], [2.21, 3.78, 14.9], [-0.02, 7.56, 15.22], [-3.94, 7.56, 15.7], [-0.7, 11.34, 16.74], [3.22, 3.78, 17.22], [-1.04, 7.56, 17.54], [-3.08, 7.56, 17.56], [0.34, 2.09, 18.26], [0.34, 5.47, 18.26], [-3.71, 9.23, 18.58], [2.78, 5.88, 18.58], [-0.47, 9.66, 20.71], [-0.47, 13.01, 20.71], [-2.91, 9.24, 21.03], [3.58, 5.87, 21.03], [0.17, 3.78, 21.73], [2.21, 3.78, 21.75], [-0.02, 7.56, 22.07], [-3.94, 7.56, 22.55], [-0.7, 11.34, 23.6], [3.22, 3.78, 24.08], [-1.04, 7.56, 24.39], [-3.08, 7.56, 24.41], [0.34, 2.09, 25.12], [0.34, 5.47, 25.12], [-3.71, 9.23, 25.44], [2.78, 5.88, 25.44], [-0.47, 9.66, 27.56], [-0.47, 13.01, 27.56], [-2.89, 9.29, 27.85], [3.59, 5.83, 27.88], [0.16, 3.78, 28.62], [2.2, 3.76, 28.62], [-0.18, 7.54, 29.08], [-3.86, 7.59, 29.36], [-0.59, 11.38, 30.49], [3.38, 4.14, 30.84], [-1.13, 7.17, 31.51], [-3.15, 7.55, 31.29], [0.38, 0.9, 32.87], [0.8, 3.87, 32.41], [-3.72, 9.37, 32.14], [2.59, 6.07, 32.33], [-0.43, 2.12, 6.82], [-0.43, 5.45, 6.83], [3.85, 9.3, 7.8], [-2.64, 5.8, 7.81], [0.17, 11.34, 7.86], [2.23, 11.33, 7.86], [6.32, 7.56, 8.28], [2.49, 7.56, 8.87], [-0.71, 3.78, 9.76], [3.12, 11.33, 10.26], [5.47, 7.55, 10.7], [3.42, 7.56, 10.72], [0.33, 9.74, 11.37], [0.33, 12.93, 11.37], [2.78, 9.23, 11.73], [-3.71, 5.88, 11.73], [-0.47, 2.1, 13.86], [-0.47, 5.45, 13.86], [3.58, 9.24, 14.17], [-2.91, 5.87, 14.17], [0.17, 11.34, 14.88], [2.21, 11.34, 14.9], [6.47, 7.56, 15.22], [2.55, 7.56, 15.7], [-0.7, 3.78, 16.74], [3.22, 11.34, 17.22], [5.45, 7.56, 17.54], [3.41, 7.56, 17.56], [0.34, 9.65, 18.26], [0.34, 13.02, 18.26], [2.78, 9.23, 18.58], [-3.71, 5.88, 18.58], [-0.47, 2.1, 20.71], [-0.47, 5.45, 20.71], [3.58, 9.24, 21.03], [-2.91, 5.87, 21.03], [0.17, 11.34, 21.73], [2.21, 11.34, 21.75], [6.47, 7.56, 22.07], [2.55, 7.56, 22.55], [-0.7, 3.78, 23.6], [3.22, 11.34, 24.08], [5.45, 7.56, 24.39], [3.41, 7.56, 24.41], [0.34, 9.65, 25.12], [0.34, 13.02, 25.12], [2.78, 9.23, 25.44], [-3.71, 5.88, 25.44], [-0.47, 2.1, 27.56], [-0.47, 5.45, 27.56], [3.6, 9.17, 27.87], [-2.9, 5.82, 27.88], [0.17, 11.34, 28.58], [2.21, 11.29, 28.51], [6.59, 7.57, 28.84], [2.43, 7.51, 29.31], [-0.68, 3.68, 30.49], [-3.17, 4.14, 30.76], [5.33, 7.54, 31.05], [3.27, 7.65, 31.18], [0.19, 9.24, 31.53], [-0.35, 13.12, 32.53], [2.66, 9.47, 31.97], [-4.15, 5.99, 32.2], [1.76, 11.06, 54.63], [3.92, 9.87, 54.49], [1.76, 7.81, 54.16], [-4.73, 5.79, 53.98], [-2.57, 4.66, 53.13], [3.92, 9.52, 51.98], [1.76, 8.34, 51.26], [3.92, 6.26, 51.0], [-2.57, 4.18, 50.7], [1.76, 10.58, 50.04], [1.76, 7.94, 48.77], [3.92, 6.76, 48.07], [-2.57, 4.69, 47.81], [1.76, 10.18, 47.55], [3.92, 9.0, 46.85], [3.92, 6.36, 45.58], [-2.57, 5.18, 44.87], [1.76, 10.67, 44.62], [3.92, 8.6, 44.36], [1.76, 7.42, 43.66], [-2.57, 4.78, 42.39], [1.76, 11.16, 41.68], [3.92, 9.09, 41.43], [1.76, 7.02, 41.17], [-4.73, 5.84, 40.46], [1.76, 10.76, 39.19], [3.94, 9.57, 38.54], [1.78, 7.5, 38.27], [1.74, 12.97, 37.95], [-2.55, 4.27, 37.27], [3.83, 9.17, 36.1], [1.71, 7.94, 35.38], [-4.64, 5.92, 35.02], [-2.58, 3.86, 34.81], [1.79, 10.08, 34.27], [-0.4, 3.51, 54.63], [1.76, 2.31, 54.49], [6.08, 7.81, 54.16], [-0.41, 5.79, 53.98], [1.76, 4.66, 53.13], [-4.73, 9.52, 51.98], [-0.41, 0.78, 51.26], [-4.73, 6.26, 51.0], [1.76, 4.18, 50.7], [-0.4, 3.03, 50.04], [6.08, 7.94, 48.77], [-4.73, 6.76, 48.07], [1.76, 4.69, 47.81], [-0.4, 2.62, 47.55], [-4.73, 9.0, 46.85], [-4.73, 6.36, 45.58], [1.76, 5.18, 44.87], [-0.4, 3.11, 44.62], [-4.73, 8.6, 44.36], [6.09, 7.42, 43.66], [1.76, 4.78, 42.39], [-0.4, 3.6, 41.68], [-4.73, 9.09, 41.43], [-0.4, 14.58, 41.17], [-0.4, 5.84, 40.46], [-0.41, 3.2, 39.19], [-4.73, 9.6, 38.52], [6.09, 7.49, 38.25], [-0.42, 5.46, 37.96], [1.72, 4.32, 37.35], [-4.66, 9.11, 36.09], [6.11, 7.96, 35.31], [-0.44, 6.0, 34.75], [1.79, 3.84, 34.82], [-0.46, 2.74, 34.67], [-2.57, 11.06, 54.63], [-0.4, 9.87, 54.49], [-2.57, 7.81, 54.16], [3.92, 5.79, 53.98], [-0.4, 12.21, 53.13], [-0.4, 9.52, 51.98], [-2.57, 8.34, 51.26], [-0.41, 6.26, 51.0], [-0.4, 11.74, 50.7], [-2.56, 10.58, 50.04], [-2.57, 7.94, 48.77], [-0.4, 6.76, 48.07], [-0.4, 12.25, 47.81], [-2.56, 10.18, 47.55], [-0.4, 9.0, 46.85], [-0.41, 6.36, 45.58], [-0.4, 12.74, 44.87], [-2.57, 10.67, 44.62], [-0.4, 8.6, 44.36], [-2.56, 7.42, 43.66], [-0.41, 12.34, 42.39], [-2.57, 11.16, 41.68], [-0.4, 9.09, 41.43], [-2.56, 7.02, 41.17], [3.92, 5.84, 40.46], [-2.57, 10.76, 39.19], [-0.41, 9.66, 38.51], [-2.59, 7.5, 38.28], [3.93, 5.41, 37.92], [-0.41, 11.79, 37.07], [-0.41, 8.86, 36.24], [-2.53, 7.94, 35.38], [3.88, 5.96, 34.93], [-0.39, 11.38, 34.46], [-2.53, 10.04, 34.21]], "largest_force_eV_per_A": 0.049}, "notes_on_the_results": {"warnings": ["The joined cell has rearranged, moving an atom of Ag in Ag₃PS₄ by 1.7 Å, and another search could end elsewhere."]}, "run_times": ["structure search with the learned potential PET-MAD and D3 (233 atoms): 489 s on 16 vCPUs (AMD EPYC).", "r²SCAN+rVV10 potentials and edges of a bulk crystal in our DFT code, 2 runs (5 to 16 atoms): 8 to 18 s each on 16 vCPUs (Intel Xeon).", "HSE06 band edges of a bulk crystal in our DFT code, 2 runs (5 to 16 atoms): 8 to 12 s each on 16 vCPUs (AMD EPYC, Intel Xeon).", "r²SCAN+rVV10 relaxation of a slab in our DFT code, 3 runs (105 to 233 atoms): 120 to 1,105 s each on 16 vCPUs (Intel Xeon).", "r²SCAN+rVV10 single point of a slab in our DFT code, 3 runs (105 to 233 atoms): 74 to 485 s each on 16 vCPUs (Intel Xeon)."]}